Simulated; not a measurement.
{"series": "Adsorption of InMe3 on hydroxylated Al₂O₃, beyond DFT", "what_changes": "its form and face", "about": "These values are gathered from the members' own records, and the series may have further members that aren't given here. A pair of members is compared in the methods that have both. The methods disagree on it if two put it in opposite orders, each by more than any stated margin, and it's otherwise too close to tell if one is within that margin. Signs are counted likewise. A percentage is null where the mean size is within the margin. Agreement between methods doesn't show that they're right.", "quantities": [{"quantity": "adsorption energy, in eV", "methods_and_checks": ["Plane-wave PAW DFT, with one adsorbate in a periodic slab's cell. A learned potential proposed the poses, r²SCAN+rVV10 relaxed the best, and the other functionals took its lowest structure, which they relaxed again on metals and left as it was elsewhere, so another form may be lower in them. Each value is for the lowest structure found in which the adsorbate stays whole, counted from the clean slab and the free adsorbate, and is negative for binding. A member that reacted in every start, or in effect in its lowest structure, is missing. Reactions weren't searched for and no barrier was calculated, so a member with no remark on a lower product may be only metastable too. Members can also differ in their cell, as each one's coverage shows, and unlike surfaces in their slab's thickness and in how fully they're ended. The methods beyond DFT are single points on r²SCAN+rVV10's structures. The RPA takes the whole slab and PBEsol's orbitals, and rSE adds renormalised single excitations. A CCSD(T)-corrected value is RPA+rSE's on the slab, or failing that r²SCAN+rVV10's, plus CCSD(T)'s difference from it on a capped cluster."], "members": [{"member": "hydroxylated α-Al₂O₃(0001), with 15.3 bridging OH per nm²", "note": "0.7 per nm²; In bonded to the surface's O at 2.33 Å; in r²SCAN+rVV10 its class is unchecked against measurements; in RPA+rSE its class is unchecked against measurements", "RPA+rSE": -1.18, "RPA": -0.95, "r²SCAN+rVV10": -1.29, "rev-vdW-DF2": -1.06, "RPBE-D3": -1.07, "HSE06-D3": -1.35, "ωB97M-V": -1.3}, {"member": "amorphous Al₂O₃ with 7.2 OH per nm²", "note": "0.9 per nm²; In bonded to the surface's O at 2.29 Å, with 1 O–H bond of the slab opened; counted from a metastable form of the clean slab; the search also met a lower product of a reaction, at -1.37 eV in r²SCAN+rVV10; in r²SCAN+rVV10 its class is unchecked against measurements; in RPA+rSE its class is unchecked against measurements", "RPA+rSE": -1.25, "RPA": -1.05, "r²SCAN+rVV10": -1.33, "rev-vdW-DF2": -1.03, "RPBE-D3": -1.07, "HSE06-D3": -1.37, "ωB97M-V": -1.36}], "agreement": {"margin": 0.05, "all methods": {"on_each_member's_sign": {"agree": 2, "disagree": 0}, "on_each_pair's_order": {"agree": 0, "disagree": 0, "too_close_to_tell": 1}}, "RPA against RPA+rSE": {"on_each_member's_sign": {"agree": 2, "disagree": 0}, "on_each_pair's_order": {"agree": 1, "disagree": 0}, "mean_difference": 0.215, "mean_absolute_difference_as_percent_of_the_mean_size": 17.7, "mean_absolute_difference_in_changes_between_members_as_percent_of_their_mean_size": 42.9}, "r²SCAN+rVV10 against RPA+rSE": {"on_each_member's_sign": {"agree": 2, "disagree": 0}, "on_each_pair's_order": {"agree": 0, "disagree": 0, "too_close_to_tell": 1}, "mean_difference": -0.095, "mean_absolute_difference_as_percent_of_the_mean_size": 7.8, "mean_absolute_difference_in_changes_between_members_as_percent_of_their_mean_size": 42.9}, "rev-vdW-DF2 against RPA+rSE": {"on_each_member's_sign": {"agree": 2, "disagree": 0}, "on_each_pair's_order": {"agree": 0, "disagree": 0, "too_close_to_tell": 1}, "mean_difference": 0.17, "mean_absolute_difference_as_percent_of_the_mean_size": 14.0, "mean_absolute_difference_in_changes_between_members_as_percent_of_their_mean_size": 142.9}, "RPBE-D3 against RPA+rSE": {"on_each_member's_sign": {"agree": 2, "disagree": 0}, "on_each_pair's_order": {"agree": 0, "disagree": 0, "too_close_to_tell": 1}, "mean_difference": 0.145, "mean_absolute_difference_as_percent_of_the_mean_size": 11.9, "mean_absolute_difference_in_changes_between_members_as_percent_of_their_mean_size": 100.0}, "HSE06-D3 against RPA+rSE": {"on_each_member's_sign": {"agree": 2, "disagree": 0}, "on_each_pair's_order": {"agree": 0, "disagree": 0, "too_close_to_tell": 1}, "mean_difference": -0.145, "mean_absolute_difference_as_percent_of_the_mean_size": 11.9, "mean_absolute_difference_in_changes_between_members_as_percent_of_their_mean_size": 71.4}, "ωB97M-V against RPA+rSE": {"on_each_member's_sign": {"agree": 2, "disagree": 0}, "on_each_pair's_order": {"agree": 1, "disagree": 0}, "mean_difference": -0.115, "mean_absolute_difference_as_percent_of_the_mean_size": 9.5, "mean_absolute_difference_in_changes_between_members_as_percent_of_their_mean_size": 14.3}}}]}